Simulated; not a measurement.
{"formula": "Sc2Ni3Si2", "space_group": "Pbam", "property": "plasma frequency and Fermi velocity", "method": {"name": "r²SCAN", "program": "The DFT code and BoltzTraP2 26.3.1", "known_error": "In our tests on 28 metals, its plasma frequencies missed the measured ones by 13% in the median and were mostly too high, most of all in the magnets Fe and FeSn, at 1.7 and 2.6 times the measured."}, "notes": ["BoltzTraP2 interpolated the bands from 192 irreducible k-points. The sums over the Fermi surface are at 300 K, without spin–orbit coupling. The plasma frequency is Drude's, unscreened. All electrons are taken to have one mean free path λ, which isn't calculated. Correlations that make electrons heavier are left out."], "values": {"plasma_frequency_eV": 2.33, "rms_fermi_velocity_1e5_m_per_s": 3.03, "resistivity_times_mean_free_path_1e-16_ohm_m2": 29.6, "lowest_plasma_frequency_eV": 1.72, "highest_plasma_frequency_eV": 3.04, "resistivity_times_mean_free_path_along_best_axis_1e-16_ohm_m2": 18.0, "resistivity_times_mean_free_path_along_worst_axis_1e-16_ohm_m2": 47.5}, "structure": {"cell": {"a": 6.069, "b": 8.318, "c": 3.863}, "sites": [["Sc", "4g", 0.1046, 0.3317, 0], ["Ni", "2a", 0, 0, 0], ["Ni", "4h", 0.1956, 0.5843, 0.5], ["Si", "4h", 0.0748, 0.8573, 0.5]], "relaxed_in": "r²SCAN", "starting_structure": "a guess, made by putting other elements into another crystal's structure, and relaxing or resizing it with learned potentials"}, "ground_state": {"method": "r²SCAN", "program": "dft", "energy_above_hull_meV_per_atom": 48, "magnetic_order": "none"}, "notes_on_the_results": {"notes": ["The plasma frequency is 3.04 eV along c, 2.02 along b and 1.72 along a, with a root mean square of 2.33. On their own k-mesh, these sums have 0.31 states per eV and atom at the Fermi level.", "The resistivity times λ is 18.0 × 10⁻¹⁶ Ω m² along c, 40.4 along b and 47.5 along a, with a harmonic mean of 29.6."]}, "run_times": {"this_property": ["r²SCAN single point with band energies, 3 runs (14 atoms, 240 k-points): from 7 s (bands at 75 k-points) to 17 s (bands at 320 k-points) on 16 vCPUs (AMD EPYC), summing to 35 s.", "BoltzTraP2, band interpolation and Boltzmann transport, 2 runs (14 atoms, 6 bands): 3 s (75 irreducible k-points) and 4 s (192 irreducible k-points) on 4 vCPUs (Intel Xeon).", "Together these used 9.8 vCPU-minutes."]}}